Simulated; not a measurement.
{"property": "how strain changes a point defect's energies", "host": "diamond", "formula": "C", "defect": "Si on a site of C paired with an interstitial H", "symbol": "Si_C–H_i", "method": "Plane-wave PAW DFT, in a supercell of 256 sites with one k-point away from Γ, Gaussian smearing of 0.01 eV and no symmetry, at 0 K and without vibrations, dispersion or spin–orbit coupling. Each charge starts from its own lowest site, structure and spin, which a search of many sites, rebonded shapes and random moves had found in r²SCAN and HSE06, without strain and with an older build. HSE06 relaxed the atoms to 0.005 eV/Å without strain, and to 0.01 at each strain of the series. DD-r²SCAN and r²SCAN each moved the atoms again, without strain. Each method has its own lattice and elastic constants, and its cutoff's middle is 510 eV in HSE06, 570 eV in DD-r²SCAN and 570 eV in r²SCAN. DD-r²SCAN is a dielectric-dependent global hybrid on r²SCAN, whose 17.3% of exact exchange is the inverse of r²SCAN's optical permittivity. G₀W₀ gives only the slope of the host's gap, on r²SCAN's orbitals and lattice and among 6×6×6 k-points. Each relaxed cell was searched for lower electronic states. A strained one starts from the unstrained structure and magnetic order, so another form may come lower under strain. Dipoles come from the stress less the perfect supercell's, averaged over the defect's own symmetry. Charged formation energies have Kumagai and Oba's correction, with r²SCAN's static permittivity and its slope in the strain. Their dipoles take the band edge's own slope, in place of the program's estimated offset.", "known_error": "Against measurements, and as a share of their mean size, HSE06 missed the volumes of 12 dopants in Si, Ge, GaAs and diamond by 20% on average, the pressure shifts of 16 levels in Si, Ge, GaAs and InP by 19%, and the traceless dipoles of 6 defects in Si and diamond by 26%, with every clear sign right. Most of those levels' shifts are largely the band's own. No other host was checked, and so no oxide or nitride.", "definitions": "Strain and stress are positive in tension. The conventional cell's a lies along x and its b in the plane of x and y, and tensors are listed as xx, yy, zz, yz, xz and xy. The elastic dipole is minus the formation energy's slope in the strain, with the atoms' chemical potentials fixed. The relaxation volume is that energy's slope in the pressure, where 1 Å³ is 6.24 meV/GPa. It's the crystal's change of volume at a fixed number of sites. An atom's listed neighbours are only its nearest, and may leave out bonds that are over about a tenth longer. A charged defect's values depend on where its electrons go, and have the Fermi level tied to the valence band's top unless they name the conduction band. Where a strain splits either edge, dipoles and slopes take its mean, while the series takes the highest valence state and the lowest conduction one. Under biaxial strain the crystal is a film on the named plane with a free face, and under uniaxial stress a bar along the named direction with free sides, both by linear elasticity. Slopes are for the printed orientation under each equivalent plane or direction. The series takes at each sign the one that lowers the energy most, as if the defect could turn.", "notes": ["By the search it can also take the charge -1 and 0, at which it wasn't strained."], "host_crystal": {"space_group": "Fd-3m", "a_b_c_Å": {"HSE06": [3.546, 3.546, 3.546], "DD-r²SCAN": [3.546, 3.546, 3.546], "r²SCAN": [3.56, 3.56, 3.56]}, "volume_per_atom_Å3": {"HSE06": 5.57, "DD-r²SCAN": 5.57, "r²SCAN": 5.64}, "bulk_modulus_GPa": {"HSE06": 470, "DD-r²SCAN": 471, "r²SCAN": 451}, "elastic_constants_in_HSE06_GPa": {"C11": 1138, "C12": 137, "C44": 609}, "band_gap_eV": {"HSE06": 5.33, "DD-r²SCAN": 5.62, "r²SCAN": 4.36}, "gap_under_pressure_meV_per_GPa": {"HSE06": 5.3, "DD-r²SCAN": 5.5, "r²SCAN": 5.2, "G₀W₀": 6.2}, "dipole_to_add_per_unit_charge_for_the_conduction_band_in_HSE06_eV": [2.5, 2.5, 2.5, 0.0, 0.0, 0.0]}, "states": [{"charge": 1, "net_spin_μB": 0, "structure_in_HSE06": {"point_group_within_0.04_Å": "1", "in_words": "One H lies between the sites, with 2 C at 1.13 to 1.15 Å. One Si has 4 C at 1.72 to 1.74 Å, and lies on a site of C, which in the perfect crystal has 4 neighbours at a mean 1.53 Å.", "nearest_atoms_Å": ["Si -0.94 -0.65 -0.38", "H 0.94 0.65 0.38", "C 1.89 0.10 0.65", "C 0.75 1.31 -0.55", "C -1.92 -1.64 -1.38", "C -1.93 0.35 0.61", "C 0.08 -1.64 0.62", "C 0.03 0.36 -1.41"]}, "Bader_charges_and_volumes_in_HSE06": "H -0.05 e and 1.9 Å³; Si +3.03 e and 3.0 Å³", "elastic_dipole_eV": {"HSE06": [37.3, 37.4, 37.1, -6.0, 6.3, -5.9], "DD-r²SCAN": [38.0, 38.1, 37.8, -6.7, 7.0, -6.6], "r²SCAN": [37.7, 37.9, 37.5, -7.5, 7.7, -7.4]}, "relaxation_volume_Å3": {"HSE06": 12.7, "DD-r²SCAN": 12.9, "r²SCAN": 13.4}, "relaxation_volume_with_the_Fermi_level_at_the_conduction_band_Å3": {"HSE06": 13.6, "DD-r²SCAN": 13.8, "r²SCAN": 14.2}, "slopes_of_the_formation_energy": {"meV_per_%_of_biaxial_strain": {"(0 0 1)": {"HSE06": -658, "DD-r²SCAN": -677, "r²SCAN": -675}, "(0 1 0)": {"HSE06": -655, "DD-r²SCAN": -673, "r²SCAN": -671}, "(1 0 0)": {"HSE06": -656, "DD-r²SCAN": -675, "r²SCAN": -673}}, "meV_per_%_of_strain_under_uniaxial_stress": {"[1 1 0]": {"HSE06": -266, "DD-r²SCAN": -269, "r²SCAN": -258}, "[1 -1 0], [0 1 -1]": {"HSE06": -385, "DD-r²SCAN": -402, "r²SCAN": -408}, "[1 0 -1]": {"HSE06": -260, "DD-r²SCAN": -263, "r²SCAN": -253}, "[0 1 1]": {"HSE06": -264, "DD-r²SCAN": -266, "r²SCAN": -256}, "[1 0 1]": {"HSE06": -388, "DD-r²SCAN": -404, "r²SCAN": -409}}}}], "agreement_of_the_methods": "Each of the defect's volumes and slopes has 3 methods. Of the 10 that aren't close to zero, they agree on every sign, and their range is a median 4% of the largest size.", "series_in_HSE06": {"hydrostatic_pressure": {"volume_change_%": [-1.5, 0.0, 1.5], "pressure_GPa": [7.27, 0.0, -6.85], "band_gap_eV": [5.366, 5.328, 5.291], "charge_+1": {"change_in_formation_energy_meV": [563, 0, -556], "the_same_at_the_conduction_band_meV": [601, 0, -593], "mean_distance_from_H_to_its_2_nearest_C_Å": [1.143, 1.143, 1.143], "mean_distance_from_Si_to_its_4_nearest_C_Å": [1.718, 1.726, 1.734]}}, "biaxial_strain_on_(0 0 1)_unless_another_is_named": {"strain_%": [-2.0, -1.0, 0.0, 1.0, 2.0], "stress_GPa": [-26.73, -12.88, 0.0, 11.97, 23.08], "volume_change_per_unit_strain": 1.76, "band_gap_eV": [5.069, 5.2, 5.328, 4.952, 4.591], "rise_of_the_valence_top_beyond_its_mean_slope_meV": [146, 69, 0, 130, 254], "what_spin–orbit_coupling_would_add_to_that_rise_meV": [0, 0, 0, -5, -5], "charge_+1": {"plane": ["(0 1 0)", "(0 1 0)", null, "(0 0 1)", "(0 0 1)"], "change_in_formation_energy_meV": [1456, 725, 0, -528, -1059], "the_same_at_the_conduction_band_meV": [1197, 597, 0, -904, -1796], "mean_distance_from_H_to_its_2_nearest_C_Å": [1.146, 1.143, 1.143, 1.143, 1.144], "mean_distance_from_Si_to_its_4_nearest_C_Å": [1.708, 1.717, 1.726, 1.735, 1.745]}}, "uniaxial_stress_along_[1 1 0]_unless_another_is_named": {"strain_%": [-1.0, 0.0, 1.0], "stress_GPa": [-12.67, 0.0, 11.93], "volume_change_per_unit_strain": 0.87, "band_gap_eV": [5.247, 5.328, 5.13], "rise_of_the_valence_top_beyond_its_mean_slope_meV": [52, 0, 63], "what_spin–orbit_coupling_would_add_to_that_rise_meV": [-4, 0, -4], "charge_+1": {"direction": ["[1 0 -1]", null, "[1 0 1]"], "change_in_formation_energy_meV": [312, 0, -330], "the_same_at_the_conduction_band_meV": [231, 0, -528], "mean_distance_from_H_to_its_2_nearest_C_Å": [1.14, 1.143, 1.141], "mean_distance_from_Si_to_its_4_nearest_C_Å": [1.722, 1.726, 1.731]}}}, "run_times": ["HSE06 relaxation and search for lower states of the perfect supercell, in the DFT code (256 atoms): 982 s on 8 vCPUs (AMD EPYC).", "HSE06 relaxation and search for lower states, in the DFT code (257 atoms): 3,707 s on 8 vCPUs (Intel Xeon).", "HSE06 relaxations and searches for lower states under strain of the perfect supercell, in the DFT code, 3 runs (256 atoms): 37 to 77 s each on one H200.", "HSE06 relaxations and searches for lower states under strain of the perfect supercell, in the DFT code, 2 runs (256 atoms): 44 to 67 s each on one H100.", "HSE06 relaxations and searches for lower states under strain, in the DFT code (257 atoms): 17,704 s on 8 vCPUs (Intel Xeon).", "DD-r²SCAN relaxation and search for lower states of the perfect supercell, in the DFT code (256 atoms): 31 s on one H200.", "DD-r²SCAN relaxation and search for lower states, in the DFT code (257 atoms): 35 s on one H100.", "r²SCAN relaxation and search for lower states of the perfect supercell, in the DFT code (256 atoms): 198 s on 8 vCPUs (AMD EPYC).", "r²SCAN relaxation and search for lower states, in the DFT code (257 atoms): 534 s on 8 vCPUs (Intel Xeon)."]}